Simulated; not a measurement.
{"material": "amorphous Mg₅₃Si₄₇ oxide", "family": "silicate, aluminate and oxynitride glasses", "design": {"Al": 0, "Mg": 53, "Sr": 0, "La": 0, "Y": 0, "Sc": 0, "Ta": 0, "Ti": 0, "nitrogen": 0}, "nominal_atomic_percent": {"Mg": 21.46, "Si": 19.03, "O": 59.51}, "method": "One small cell of this glass, which a learned potential quenched from the melt. r²SCAN in the DFT code relaxed the atoms without spin, in a cell whose volume the potential had set, and HSE06 was run on the result. A gap lies between a cell's highest filled and lowest empty levels at Γ, so tail and defect states count. The formation energy is from the elements' crystals and O₂ and N₂ molecules, with no correction. The quench is many orders of magnitude faster than any real melt's, and the glass has no hydrogen or pores, so a deposited film may be denser or lighter. This composition may crystallise or unmix when it is really melted.", "check_against_measurements": "None of these values has been checked against measurements.", "atoms_in_the_cell": {"Mg": 17, "O": 47, "Si": 15}, "shows_crystalline_order": false, "formation_energy_ev_per_atom": -2.912, "r2scan_gap_ev": 4.039, "hse06_gap_ev": 5.146, "relaxation": {"converged": true, "steps": 5, "energy_change_ev": -0.068, "largest_force_left_ev_per_angstrom": 0.02}, "structure_from_the_learned_potential": {"cubic_cell_side_angstrom": 9.973, "positions_angstrom": {"Mg": [[2.674, 8.707, 0.319], [5.71, 8.267, 9.224], [1.009, 7.041, 6.252], [1.853, 7.63, 2.65], [1.34, 4.318, 7.946], [8.442, 7.744, 7.726], [7.376, 0.468, 7.162], [1.055, 9.448, 7.76], [3.8, 3.636, 0.886], [3.581, 4.769, 6.088], [6.158, 7.39, 5.83], [6.202, 0.888, 3.904], [9.658, 4.105, 1.108], [1.384, 4.202, 4.199], [6.052, 5.062, 7.515], [5.5, 8.339, 2.464], [6.482, 3.689, 2.084]], "O": [[1.193, 7.424, 0.735], [1.974, 0.363, 9.342], [9.112, 0.307, 8.484], [5.511, 9.925, 0.249], [9.006, 7.493, 2.494], [5.401, 2.63, 0.757], [3.688, 7.142, 2.333], [4.623, 0.307, 2.973], [0.409, 5.094, 9.533], [5.985, 1.193, 5.8], [2.416, 3.144, 9.35], [9.793, 9.724, 3.68], [9.471, 8.712, 6.164], [7.629, 1.71, 0.165], [2.643, 1.587, 4.089], [9.039, 9.736, 1.188], [3.818, 7.744, 8.992], [7.554, 6.116, 6.69], [8.534, 1.137, 5.494], [6.703, 8.603, 7.462], [9.868, 2.923, 4.075], [7.978, 3.635, 5.86], [8.468, 5.716, 4.336], [2.508, 5.772, 7.445], [8.544, 6.888, 9.679], [2.046, 3.329, 5.996], [0.869, 6.982, 4.251], [2.721, 1.915, 1.542], [4.756, 6.478, 6.816], [7.248, 2.516, 3.515], [3.217, 5.219, 4.25], [2.544, 8.256, 6.734], [5.505, 6.803, 4.03], [6.321, 5.399, 9.303], [0.466, 5.128, 2.596], [7.848, 4.922, 1.391], [1.106, 0.712, 5.997], [0.097, 5.224, 6.424], [3.55, 1.357, 6.695], [0.209, 2.044, 0.386], [0.419, 7.539, 8.22], [5.005, 3.605, 6.738], [4.793, 4.697, 2.283], [6.393, 7.38, 0.966], [7.198, 9.313, 3.193], [2.286, 9.474, 2.196], [5.868, 1.624, 8.241]], "Si": [[2.344, 1.765, 5.678], [3.416, 7.147, 7.537], [8.577, 5.154, 5.861], [9.639, 6.296, 3.386], [5.059, 1.989, 6.829], [9.004, 0.874, 0.022], [0.245, 6.71, 9.624], [6.013, 1.421, 9.897], [9.742, 0.035, 5.263], [3.104, 0.761, 2.734], [7.232, 6.108, 0.431], [8.426, 2.608, 4.638], [8.683, 9.084, 2.631], [4.326, 5.939, 3.255], [1.863, 1.802, 0.093]]}}, "structure_relaxed_by_dft": {"cubic_cell_side_angstrom": 9.973, "positions_angstrom": {"Mg": [[2.695, 8.68, 0.34], [5.716, 8.255, 9.228], [1.024, 7.022, 6.252], [1.852, 7.648, 2.663], [1.329, 4.327, 7.934], [8.45, 7.745, 7.734], [7.369, 0.459, 7.146], [1.077, 9.426, 7.756], [3.8, 3.67, 0.865], [3.593, 4.779, 6.078], [6.146, 7.395, 5.83], [6.211, 0.903, 3.891], [9.628, 4.123, 1.093], [1.368, 4.242, 4.234], [6.056, 5.053, 7.505], [5.513, 8.334, 2.462], [6.461, 3.705, 2.094]], "O": [[1.206, 7.406, 0.734], [1.975, 0.351, 9.359], [9.106, 0.296, 8.499], [5.497, 9.924, 0.236], [8.999, 7.49, 2.503], [5.393, 2.642, 0.745], [3.69, 7.17, 2.333], [4.637, 0.315, 2.953], [0.404, 5.091, 9.523], [5.966, 1.169, 5.794], [2.408, 3.128, 9.343], [9.803, 9.711, 3.688], [9.5, 8.726, 6.185], [7.621, 1.702, 0.182], [2.671, 1.584, 4.096], [9.031, 9.73, 1.195], [3.824, 7.732, 8.997], [7.556, 6.112, 6.676], [8.529, 1.128, 5.493], [6.718, 8.599, 7.454], [9.882, 2.935, 4.111], [7.965, 3.629, 5.875], [8.473, 5.672, 4.314], [2.504, 5.769, 7.442], [8.545, 6.894, 9.679], [2.061, 3.335, 5.991], [0.862, 6.966, 4.256], [2.738, 1.931, 1.539], [4.748, 6.472, 6.812], [7.264, 2.526, 3.52], [3.187, 5.258, 4.25], [2.542, 8.243, 6.742], [5.497, 6.798, 4.036], [6.311, 5.447, 9.277], [0.464, 5.126, 2.578], [7.826, 4.916, 1.373], [1.111, 0.726, 5.996], [0.097, 5.211, 6.396], [3.545, 1.353, 6.704], [0.209, 2.045, 0.394], [0.426, 7.521, 8.216], [5.0, 3.589, 6.731], [4.771, 4.716, 2.285], [6.393, 7.378, 0.987], [7.203, 9.317, 3.207], [2.28, 9.49, 2.187], [5.882, 1.613, 8.233]], "Si": [[2.354, 1.771, 5.679], [3.416, 7.139, 7.549], [8.567, 5.147, 5.85], [9.64, 6.29, 3.382], [5.056, 1.975, 6.836], [9.0, 0.872, 0.03], [0.245, 6.711, 9.623], [6.008, 1.419, 9.895], [9.749, 0.041, 5.267], [3.111, 0.765, 2.73], [7.228, 6.117, 0.426], [8.438, 2.613, 4.648], [8.687, 9.079, 2.638], [4.304, 5.964, 3.255], [1.864, 1.789, 0.101]]}}, "run_times": ["a learned potential's quench at 7 K/ps in LAMMPS, 4 melts to a run, 4 runs (398 to 400 atoms): 3,096 to 3,736 s each on 4 vCPUs (AMD EPYC).", "a learned potential's quench of 6 small cells in LAMMPS (79 atoms): 187 s on 4 vCPUs (AMD EPYC).", "r²SCAN relaxation, 6 runs (79 atoms): 17 to 35 s each on 16 vCPUs (Intel Xeon).", "r²SCAN single point, 6 runs (79 atoms): 7 to 10 s each on 16 vCPUs (Intel Xeon).", "HSE06 single point, 6 runs (79 atoms): 15 to 33 s each on 16 vCPUs (Intel Xeon)."]}